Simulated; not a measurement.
{"series": "Ordered monolayers: R = phenyl; bare wurtzite ZnO(10-10); 2.39 molecules per nm²", "what_changes": "the head", "about": "These values are gathered from the members' own records, and the series may have further members that aren't given here. A pair of members is compared in the methods that have both. The methods disagree on it if two put it in opposite orders, each by more than any stated margin, and it's otherwise too close to tell if one is within that margin. Signs are counted likewise. A percentage is null where the mean size is within the margin. Agreement between methods doesn't show that they're right.", "quantities": [{"quantity": "the energy of the equation, per molecule, in eV", "methods_and_checks": ["Plane-wave PAW DFT in VASP 6.6.1, at 0 K with no vibrations. rev-vdW-DF2 relaxed the structures, and r²SCAN+rVV10, optB88-vdW and BEEF-vdW are single points on those. These calculations missed our marks against measured monolayers, as their changes of work function are off by 69 to 87%, mostly too negative, and their energies are unchecked. A second, harder search of 55 random layers found a packing over 0.1 eV lower for 3 of them, by up to 0.3 eV (16%). It moved their changes of work function, which depend strongly on the packing, by about 0.14 eV (12%) on average, and by up to 1.6 eV."], "members": [{"member": "R–COOH → RCOO* + H*", "rev-vdW-DF2": -2.58, "r²SCAN+rVV10": -2.86, "optB88-vdW": -2.83, "BEEF-vdW": -2.35}, {"member": "R–NH₂ → RNH₂*", "rev-vdW-DF2": -1.68, "r²SCAN+rVV10": -1.83, "optB88-vdW": -1.88, "BEEF-vdW": -1.32}, {"member": "R–OH → RO* + H*", "rev-vdW-DF2": -2.08, "r²SCAN+rVV10": -2.34, "optB88-vdW": -2.29, "BEEF-vdW": -1.73}, {"member": "R–PO(OH)₂ → RPO₃H* + H*", "note": "Protons moved as it relaxed. In each cell the molecules have given 3 to the face, where by the equation they give 2. The values are of the relaxed structure.", "rev-vdW-DF2": -3.55, "r²SCAN+rVV10": -3.86, "optB88-vdW": -3.8, "BEEF-vdW": -3.21}, {"member": "R–SH → RS* + H*", "rev-vdW-DF2": -2.31, "r²SCAN+rVV10": -2.57, "optB88-vdW": -2.51, "BEEF-vdW": -1.9}, {"member": "R–SO₃H → RSO₃* + H*", "rev-vdW-DF2": -2.95, "r²SCAN+rVV10": -3.31, "optB88-vdW": -3.24, "BEEF-vdW": -2.64}], "agreement": {"margin": 0.1, "all methods": {"on_each_member's_sign": {"agree": 6, "disagree": 0}, "on_each_pair's_order": {"agree": 15, "disagree": 0}}, "r²SCAN+rVV10 against rev-vdW-DF2": {"on_each_member's_sign": {"agree": 6, "disagree": 0}, "on_each_pair's_order": {"agree": 15, "disagree": 0}, "mean_difference": -0.27, "mean_absolute_difference_as_percent_of_the_mean_size": 10.7, "mean_absolute_difference_in_changes_between_members_as_percent_of_their_mean_size": 10.0}, "optB88-vdW against rev-vdW-DF2": {"on_each_member's_sign": {"agree": 6, "disagree": 0}, "on_each_pair's_order": {"agree": 15, "disagree": 0}, "mean_difference": -0.233, "mean_absolute_difference_as_percent_of_the_mean_size": 9.2, "mean_absolute_difference_in_changes_between_members_as_percent_of_their_mean_size": 5.2}, "BEEF-vdW against rev-vdW-DF2": {"on_each_member's_sign": {"agree": 6, "disagree": 0}, "on_each_pair's_order": {"agree": 15, "disagree": 0}, "mean_difference": 0.333, "mean_absolute_difference_as_percent_of_the_mean_size": 13.2, "mean_absolute_difference_in_changes_between_members_as_percent_of_their_mean_size": 8.7}}}, {"quantity": "the change of work function, in eV", "methods_and_checks": ["Plane-wave PAW DFT in VASP 6.6.1, at 0 K with no vibrations. rev-vdW-DF2 relaxed the structures, and r²SCAN+rVV10, optB88-vdW and BEEF-vdW are single points on those. These calculations missed our marks against measured monolayers, as their changes of work function are off by 69 to 87%, mostly too negative, and their energies are unchecked. A second, harder search of 55 random layers found a packing over 0.1 eV lower for 3 of them, by up to 0.3 eV (16%). It moved their changes of work function, which depend strongly on the packing, by about 0.14 eV (12%) on average, and by up to 1.6 eV."], "members": [{"member": "R–COOH → RCOO* + H*", "rev-vdW-DF2": -0.81, "r²SCAN+rVV10": -0.77, "optB88-vdW": -0.81, "BEEF-vdW": -0.74}, {"member": "R–NH₂ → RNH₂*", "rev-vdW-DF2": -1.56, "r²SCAN+rVV10": -1.56, "optB88-vdW": -1.57, "BEEF-vdW": -1.52}, {"member": "R–OH → RO* + H*", "rev-vdW-DF2": -0.58, "r²SCAN+rVV10": -0.53, "optB88-vdW": -0.58, "BEEF-vdW": -0.51}, {"member": "R–PO(OH)₂ → RPO₃H* + H*", "note": "Protons moved as it relaxed. In each cell the molecules have given 3 to the face, where by the equation they give 2. The values are of the relaxed structure.", "rev-vdW-DF2": -0.17, "r²SCAN+rVV10": -0.08, "optB88-vdW": -0.17, "BEEF-vdW": -0.05}, {"member": "R–SH → RS* + H*", "rev-vdW-DF2": -0.43, "r²SCAN+rVV10": -0.36, "optB88-vdW": -0.43, "BEEF-vdW": -0.35}, {"member": "R–SO₃H → RSO₃* + H*", "rev-vdW-DF2": -0.68, "r²SCAN+rVV10": -0.63, "optB88-vdW": -0.68, "BEEF-vdW": -0.58}], "agreement": {"margin": 0.3, "all methods": {"on_each_member's_sign": {"agree": 5, "disagree": 0, "too_close_to_tell": 1}, "on_each_pair's_order": {"agree": 9, "disagree": 0, "too_close_to_tell": 6}}, "r²SCAN+rVV10 against rev-vdW-DF2": {"on_each_member's_sign": {"agree": 5, "disagree": 0, "too_close_to_tell": 1}, "on_each_pair's_order": {"agree": 9, "disagree": 0, "too_close_to_tell": 6}, "mean_difference": 0.05, "mean_absolute_difference_as_percent_of_the_mean_size": 7.1, "mean_absolute_difference_in_changes_between_members_as_percent_of_their_mean_size": 6.6}, "optB88-vdW against rev-vdW-DF2": {"on_each_member's_sign": {"agree": 5, "disagree": 0, "too_close_to_tell": 1}, "on_each_pair's_order": {"agree": 9, "disagree": 0, "too_close_to_tell": 6}, "mean_difference": -0.00167, "mean_absolute_difference_as_percent_of_the_mean_size": 0.2, "mean_absolute_difference_in_changes_between_members_as_percent_of_their_mean_size": 0.6}, "BEEF-vdW against rev-vdW-DF2": {"on_each_member's_sign": {"agree": 5, "disagree": 0, "too_close_to_tell": 1}, "on_each_pair's_order": {"agree": 9, "disagree": 0, "too_close_to_tell": 6}, "mean_difference": 0.08, "mean_absolute_difference_as_percent_of_the_mean_size": 11.3, "mean_absolute_difference_in_changes_between_members_as_percent_of_their_mean_size": 6.1}}}]}